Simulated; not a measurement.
{"material": "Fd-3m ZnAl₂S₄(111) on R-3m KTbS₂(0001)", "family": "junctions of semiconductors and insulators", "design": {"substrate": "KTbS2", "film": "ZnAl2S4", "fit": 1}, "method": "One abrupt interface between two stoichiometric slabs in vacuum, at 0 K, with the film strained to the substrate. Each crystal was relaxed beforehand in r²SCAN+rVV10 in VASP. The learned potential PET-MAD ranked its faces and endings, and with D3 chose the arrangement, and but for a ferromagnet set the film's thinning and inner displacements and each slab's far face, which DFT holds as they are. r²SCAN+rVV10 in our DFT code (PAW, 480 eV, dipole correction) relaxed up to 6 Å on each side of the interface, and the same atoms of each slab alone, for up to three pairs of endings. The values are those of the pair with the highest work of separation less what its two cuts cost in the potential. Band edges are those of the unstrained bulk crystals in HSE06, plus any spin–orbit shift from r²SCAN in VASP, lined up by the atoms' potentials in each slab's middle, and followed to the interface along any field there.", "check_against_measurements": {"summary": "The valence offsets were compared with published measurements on 103 pairs, whatever face was measured, and the conduction offsets on 40, many of them derived from measured gaps. They were 0.91 and 0.93 eV off (root mean square). Half of the valence offsets were within 0.38 eV, but 19 missed by over 1 eV, and the worst by 3.9 eV. Sorted afterwards, those with a face that is said to be made neutral by a partly filled plane, or with a warning of a field, did no better than predicting no change, and those with a gap of over 6 eV were about 1.2 eV off. The work and the dipole are unchecked. About a fifth of the library was added after this comparison: most of its magnets, ordered alloys and semimetals, every crystal of over 24 atoms, and those with Pr, Nd or a noble gas.", "properties": {"valence offset": {"bar": "missed, with a mean error in a change of 0.92 eV, against a bar of 0.35 and 1.76 for predicting no change", "least_change_taken_as_resolved": "0.95 eV"}, "conduction offset": {"bar": "missed, with a mean error in a change of 0.70 eV, against a bar of 0.35 and 1.42 for predicting no change", "least_change_taken_as_resolved": "0.95 eV"}}}, "known_limit": "Where our DFT code holds a lanthanide's 4f shell in the core, it uses pslibrary's PAW files with an added f projector. That projector was set by agreement with VASP, so a repeat in VASP isn't wholly independent. Our DFT code often warns that a k-mesh, which is shifted off Γ, lacks the crystal's symmetry. For 107 bulk crystals with that warning, the HSE06 gaps were within 0.1 eV of VASP's. Its effect on the slabs is untested.", "warnings": ["KTbS₂'s bare levels, and so the dipole, are those of its partly filled plane, and may be far from a real surface's.", "The 4f electrons of Tb are held in the core, as for a trivalent atom.", "Nothing tests whether the two crystals would react, or whether this interface could be grown. Other faces, endings or oxygen contents can give very different values."], "caution": "Some of these results are doubtful; see the notes after them.", "substrate": {"formula": "KTbS2", "space_group": "R-3m", "lattice_lengths_A": [4.038, 4.038, 21.829], "face": "(0001)", "cells_in_the_ending": 2, "outer_planes_before_relaxing": "K, S₂ at 2.1 Å", "hse06_gap_eV": 3.14, "spin_orbit_coupling_included": true, "bare_ionisation_energy_eV": 2.39, "bare_electron_affinity_eV": -0.75}, "film": {"formula": "ZnAl2S4", "space_group": "Fd-3m", "lattice_lengths_A": [9.982, 9.982, 9.982], "face": "(111)", "cells_in_the_ending": 2, "outer_planes_before_relaxing": "Al, Zn₂ at 0.7 Å, S₈ at 1.5 Å, Al₆ at 2.9 Å", "hse06_gap_eV": 3.41, "spin_orbit_coupling_included": true, "bare_ionisation_energy_eV": 5.97, "bare_electron_affinity_eV": 2.56}, "fit": "2 cells of ZnAl₂S₄(111) on 6 of KTbS₂(0001), with [1-10] along [1-100], in 84.7 Å² and 184 atoms; the film is strained by −0.9% and −0.9% in the plane and +0.6% along its normal", "values": {"valence_offset_eV": -0.55, "conduction_offset_eV": -0.27, "work_of_separation_J_per_m2": 1.03, "shortest_distance_across_A": 2.18, "interface_dipole_eV": 3.04, "alignment": "staggered (type II), with the lower conduction edge in ZnAl₂S₄ and the higher valence edge in KTbS₂"}, "standard_errors": {}, "definitions": {"valence_offset_eV": "The film's valence edge less the substrate's.", "conduction_offset_eV": "The film's conduction edge less the substrate's.", "work_of_separation_J_per_m2": "The energy to part the interface into two relaxed slabs, with the film still strained.", "shortest_distance_across_A": "The shortest distance between an atom of the substrate and one of the film.", "interface_dipole_eV": "How far joining raises the film's levels against the substrate's, from where a common vacuum level puts them."}, "search": ["the learned potential PET-MAD, with D3's dispersion, relaxed 32 placings, and has a work of separation of 1.07 J/m² for this one", "KTbS₂(0001) is made neutral by a partly filled outer plane, and ends, before relaxing and in 2 cells of its face, in K, S₂ at 2.1 Å", "ZnAl₂S₄(111) is made neutral by a partly filled outer plane, and ends, before relaxing and in 2 cells of its face, in Al, Zn₂ at 0.7 Å, S₈ at 1.5 Å, Al₆ at 2.9 Å", "the potential has no spin, and was given Y in place of Tb"], "other_endings": [], "bonding": "shortest distance across 2.18 Å (Al–S, the film's atom first); contacts within 1.17 times their covalent radii and 0.7 Å of both atoms' shortest: Al–S 1.2 per nm² at 2.18 Å, S–K 10.6 per nm² at 2.95–3.49 Å, Zn–K 1.2 per nm² at 3.26 Å", "structure": {"cell_A": [[-6.057, -3.497, 0.0], [6.057, -10.492, 0.0], [0.0, 0.0, 60.48]], "symbols": "K S S Tb Tb S S K K S S Tb Tb S S K K S S Tb Tb S S K K S S Tb Tb S S K K S S Tb Tb S S K K S S Tb Tb S S K K S S Tb Tb S S K K S S Tb Tb S S K K S S Tb Tb S S K Al Zn Zn S S S S S S S S Al Al Al Al Al Al S S S S S S S S Zn Zn Al Al Zn Zn S S S S S S S S Al Al Al Al Al Al S S S S S S S S Zn Zn Al Al Zn Zn S S S S S S S S Al Al Al Al Al Al S S S S S S S S Zn Zn Al Al Zn Zn S S S S S S S S Al Al Al Al Al Al S S S S S S S S Zn Zn Al", "substrate_atoms": 72, "positions_from_the_learned_potential_A": [[-0.03, -7.01, 7.86], [-2.01, -8.15, 9.74], [2.01, -8.17, 9.7], [2.03, -5.82, 11.17], [-0.02, -9.34, 11.22], [0.02, -6.98, 12.68], [4.02, -7.0, 12.68], [2.02, -8.16, 14.81], [-2.02, -8.16, 14.81], [0.0, -9.33, 16.96], [2.02, -5.83, 16.96], [-2.02, -10.49, 18.45], [0.0, -6.99, 18.45], [2.02, -8.16, 19.94], [-2.02, -8.16, 19.94], [2.02, -5.83, 22.09], [0.0, -9.33, 22.09], [0.09, -6.95, 24.3], [3.94, -6.94, 24.25], [-1.9, -8.07, 25.61], [2.06, -8.27, 25.83], [1.85, -5.96, 27.83], [-0.03, -9.4, 27.05], [-1.47, -8.04, 29.18], [-2.05, -3.51, 7.86], [-4.03, -4.66, 9.74], [-0.01, -4.67, 9.7], [0.02, -2.32, 11.17], [-2.04, -5.84, 11.22], [-2.0, -3.49, 12.68], [2.0, -3.51, 12.68], [0.0, -4.66, 14.81], [-4.04, -4.66, 14.81], [-2.02, -5.83, 16.96], [0.0, -2.33, 16.96], [-4.04, -6.99, 18.45], [-2.02, -3.5, 18.45], [-0.0, -4.66, 19.94], [-4.04, -4.66, 19.94], [0.0, -2.33, 22.09], [-2.02, -5.83, 22.09], [-2.0, -3.54, 24.21], [2.01, -3.58, 24.28], [-4.08, -4.68, 25.71], [-0.08, -4.6, 25.8], [-0.02, -2.3, 27.12], [-2.06, -5.84, 27.18], [-2.11, -3.21, 29.13], [1.99, -10.51, 7.86], [0.01, -11.65, 9.74], [4.03, -11.66, 9.7], [4.05, -9.32, 11.17], [2.0, -12.84, 11.22], [2.03, -10.48, 12.68], [6.04, -10.5, 12.68], [4.04, -11.66, 14.81], [0.0, -11.66, 14.81], [2.02, -12.82, 16.96], [4.04, -9.33, 16.96], [0.0, -13.99, 18.45], [2.02, -10.49, 18.45], [4.04, -11.66, 19.94], [-0.0, -11.66, 19.94], [4.04, -9.33, 22.09], [2.02, -12.82, 22.09], [2.02, -10.44, 24.17], [-0.0, -0.03, 24.12], [-0.03, -11.7, 25.57], [4.05, -11.64, 25.68], [4.1, -9.34, 27.14], [1.99, -12.81, 27.01], [0.22, -11.62, 29.16], [-0.54, -9.67, 52.62], [-2.67, -5.98, 51.68], [3.63, -9.88, 51.91], [1.29, -2.76, 51.79], [-1.5, -8.0, 51.66], [-1.38, -4.3, 51.79], [1.41, -9.69, 51.66], [-1.39, -1.21, 51.83], [-1.49, -11.37, 51.67], [-4.57, -2.69, 51.61], [1.52, -6.24, 51.56], [3.4, -6.17, 50.2], [0.58, -11.6, 50.2], [0.53, -7.84, 50.19], [-2.51, -2.75, 50.42], [0.48, -4.44, 50.38], [0.51, -1.01, 50.42], [-0.51, -9.72, 49.05], [-0.52, -2.71, 49.02], [-0.39, -6.18, 48.85], [-3.62, -4.33, 48.9], [2.42, -4.55, 48.85], [-0.39, -13.25, 48.87], [2.47, -7.87, 48.84], [2.49, -11.59, 48.87], [-2.57, -6.16, 48.07], [3.55, -9.75, 48.05], [-4.55, -2.72, 47.39], [1.5, -6.21, 47.39], [-0.52, -9.71, 46.68], [-0.52, -2.72, 46.68], [3.38, -6.21, 45.89], [0.57, -11.58, 45.89], [0.57, -7.85, 45.89], [-2.68, -2.72, 45.89], [0.57, -4.59, 45.89], [-5.49, -4.35, 45.89], [-2.53, -6.21, 45.78], [3.53, -9.71, 45.78], [5.54, -9.71, 44.49], [-3.54, -4.47, 44.49], [2.51, -11.46, 44.49], [-0.51, -6.22, 44.49], [2.52, -7.96, 44.49], [2.51, -4.47, 44.49], [-4.55, -2.72, 43.21], [1.5, -6.22, 43.21], [1.65, -9.71, 43.09], [-1.6, -7.84, 43.09], [4.46, -8.08, 43.09], [-4.41, -6.22, 43.09], [4.46, -11.34, 43.09], [-1.6, -4.59, 43.09], [-0.51, -9.71, 42.3], [-0.51, -2.72, 42.3], [-2.53, -6.21, 41.59], [3.52, -9.71, 41.59], [-4.56, -2.72, 40.89], [1.5, -6.22, 40.89], [5.4, -9.71, 40.09], [-3.47, -4.59, 40.09], [2.59, -11.34, 40.09], [-0.66, -6.21, 40.09], [2.59, -8.08, 40.09], [-3.47, -7.85, 40.09], [-0.51, -9.71, 39.98], [-0.51, -2.72, 39.98], [1.51, -2.72, 38.69], [-1.52, -7.96, 38.69], [-1.52, -4.47, 38.69], [1.51, -9.71, 38.69], [-1.52, -0.97, 38.69], [4.53, -7.96, 38.69], [-2.53, -6.22, 37.41], [3.52, -9.71, 37.41], [-2.39, -2.72, 37.3], [0.42, -11.34, 37.3], [0.42, -1.09, 37.3], [-2.39, -9.71, 37.3], [0.42, -4.34, 37.3], [0.42, -8.08, 37.3], [-4.55, -2.72, 36.5], [1.51, -6.21, 36.5], [-0.51, -9.71, 35.79], [-0.51, -2.72, 35.79], [-2.54, -6.21, 35.14], [3.54, -9.73, 35.12], [1.38, -2.71, 34.32], [-1.46, -8.05, 34.27], [-1.47, -4.37, 34.3], [1.38, -9.72, 34.28], [-1.47, -1.11, 34.32], [-1.46, -11.34, 34.31], [-4.55, -2.72, 34.2], [1.5, -6.21, 34.14], [3.58, -6.23, 32.92], [0.5, -11.5, 32.87], [0.5, -8.01, 32.9], [-2.54, -2.71, 32.85], [0.46, -4.39, 32.95], [0.46, -0.96, 32.88], [-0.51, -9.71, 31.6], [-0.5, -2.73, 31.63], [-0.32, -6.2, 31.39], [-3.69, -4.28, 31.48], [2.46, -4.58, 31.47], [-0.39, -13.23, 31.54], [2.43, -7.8, 31.38], [2.4, -11.63, 31.44], [-2.57, -6.09, 31.56], [3.51, -9.78, 31.46], [1.57, -6.14, 30.01]], "relaxed_positions_A": [[-0.03, -7.01, 7.86], [-2.01, -8.15, 9.74], [2.01, -8.17, 9.7], [2.03, -5.82, 11.17], [-0.02, -9.34, 11.22], [0.02, -6.98, 12.68], [4.02, -7.0, 12.68], [2.02, -8.16, 14.81], [-2.02, -8.16, 14.81], [0.0, -9.33, 16.96], [2.02, -5.83, 16.96], [-2.02, -10.49, 18.45], [0.0, -6.99, 18.45], [2.02, -8.16, 19.94], [-2.02, -8.16, 19.94], [2.02, -5.83, 22.09], [0.0, -9.33, 22.09], [0.09, -6.95, 24.3], [3.94, -6.95, 24.25], [-1.89, -8.07, 25.61], [2.07, -8.27, 25.83], [1.85, -5.97, 27.86], [-0.03, -9.4, 27.07], [-1.5, -8.06, 29.18], [-2.05, -3.51, 7.86], [-4.03, -4.66, 9.74], [-0.01, -4.67, 9.7], [0.02, -2.32, 11.17], [-2.04, -5.84, 11.22], [-2.0, -3.49, 12.68], [2.0, -3.51, 12.68], [0.0, -4.66, 14.81], [-4.04, -4.66, 14.81], [-2.02, -5.83, 16.96], [0.0, -2.33, 16.96], [-4.04, -6.99, 18.45], [-2.02, -3.5, 18.45], [0.0, -4.66, 19.94], [-4.04, -4.66, 19.94], [0.0, -2.33, 22.09], [-2.02, -5.83, 22.09], [-2.0, -3.54, 24.22], [2.01, -3.58, 24.28], [-4.07, -4.68, 25.73], [-0.08, -4.58, 25.8], [-0.01, -2.3, 27.15], [-2.05, -5.84, 27.2], [-2.11, -3.21, 29.13], [1.99, -10.51, 7.86], [0.01, -11.65, 9.74], [4.03, -11.66, 9.7], [4.05, -9.32, 11.17], [2.0, -12.84, 11.22], [2.03, -10.48, 12.68], [6.04, -10.5, 12.68], [4.04, -11.66, 14.81], [0.0, -11.66, 14.81], [2.02, -12.82, 16.96], [4.04, -9.33, 16.96], [0.0, -13.99, 18.45], [2.02, -10.49, 18.45], [4.04, -11.66, 19.94], [0.0, -11.66, 19.94], [4.04, -9.33, 22.09], [2.02, -12.82, 22.09], [2.03, -10.44, 24.19], [0.0, -0.03, 24.13], [-0.02, -11.7, 25.58], [4.05, -11.64, 25.7], [4.1, -9.34, 27.17], [2.0, -12.8, 27.03], [0.24, -11.63, 29.17], [-0.54, -9.67, 52.64], [-2.68, -5.98, 51.71], [3.62, -9.88, 51.93], [1.28, -2.76, 51.81], [-1.5, -8.0, 51.68], [-1.38, -4.3, 51.81], [1.41, -9.69, 51.69], [-1.39, -1.21, 51.86], [-1.5, -11.36, 51.69], [-4.57, -2.69, 51.63], [1.51, -6.24, 51.59], [3.4, -6.17, 50.22], [0.57, -11.59, 50.23], [0.52, -7.83, 50.22], [-2.51, -2.75, 50.45], [0.47, -4.44, 50.41], [0.51, -1.01, 50.45], [-0.52, -9.72, 49.07], [-0.53, -2.71, 49.04], [-0.4, -6.18, 48.87], [-3.63, -4.33, 48.93], [2.42, -4.55, 48.87], [-0.39, -13.25, 48.9], [2.46, -7.87, 48.86], [2.48, -11.59, 48.9], [-2.57, -6.16, 48.1], [3.54, -9.75, 48.08], [-4.56, -2.72, 47.41], [1.5, -6.21, 47.41], [-0.53, -9.71, 46.71], [-0.53, -2.72, 46.71], [3.37, -6.21, 45.91], [0.56, -11.58, 45.91], [0.56, -7.84, 45.91], [-2.69, -2.71, 45.91], [0.56, -4.58, 45.91], [-5.5, -4.35, 45.91], [-2.54, -6.21, 45.8], [3.52, -9.71, 45.8], [5.54, -9.71, 44.52], [-3.55, -4.47, 44.52], [2.51, -11.46, 44.52], [-0.52, -6.21, 44.52], [2.51, -7.96, 44.52], [2.51, -4.46, 44.52], [-4.56, -2.72, 43.23], [1.5, -6.21, 43.23], [1.65, -9.71, 43.12], [-1.61, -7.84, 43.12], [4.45, -8.08, 43.12], [-4.41, -6.22, 43.12], [4.45, -11.34, 43.12], [-1.6, -4.59, 43.12], [-0.52, -9.71, 42.33], [-0.52, -2.71, 42.33], [-2.54, -6.21, 41.62], [3.52, -9.71, 41.62], [-4.56, -2.72, 40.91], [1.49, -6.21, 40.91], [5.39, -9.71, 40.12], [-3.47, -4.58, 40.12], [2.58, -11.34, 40.12], [-0.67, -6.21, 40.12], [2.58, -8.08, 40.12], [-3.48, -7.84, 40.12], [-0.52, -9.71, 40.01], [-0.52, -2.72, 40.01], [1.5, -2.72, 38.72], [-1.53, -7.96, 38.72], [-1.53, -4.46, 38.72], [1.5, -9.71, 38.72], [-1.53, -0.97, 38.72], [4.53, -7.96, 38.72], [-2.54, -6.21, 37.43], [3.52, -9.71, 37.43], [-2.39, -2.72, 37.32], [0.41, -11.34, 37.32], [0.42, -1.09, 37.32], [-2.39, -9.71, 37.32], [0.41, -4.34, 37.32], [0.42, -8.08, 37.32], [-4.56, -2.71, 36.53], [1.5, -6.21, 36.53], [-0.52, -9.71, 35.82], [-0.52, -2.72, 35.82], [-2.54, -6.2, 35.15], [3.53, -9.73, 35.13], [1.37, -2.72, 34.35], [-1.46, -8.05, 34.29], [-1.47, -4.36, 34.33], [1.37, -9.71, 34.31], [-1.47, -1.11, 34.35], [-1.46, -11.34, 34.34], [-4.55, -2.72, 34.22], [1.5, -6.21, 34.16], [3.57, -6.23, 32.93], [0.5, -11.49, 32.88], [0.49, -8.01, 32.9], [-2.54, -2.7, 32.87], [0.46, -4.39, 32.96], [0.46, -0.96, 32.89], [-0.52, -9.7, 31.62], [-0.5, -2.73, 31.65], [-0.33, -6.19, 31.39], [-3.69, -4.29, 31.51], [2.44, -4.59, 31.49], [-0.39, -13.22, 31.57], [2.43, -7.8, 31.4], [2.39, -11.62, 31.46], [-2.57, -6.1, 31.56], [3.51, -9.78, 31.46], [1.56, -6.14, 30.01]], "largest_force_eV_per_A": 0.071}, "notes_on_the_results": {"warnings": ["Alone, the slab of ZnAl₂S₄ has states deep in its gap, as a face that isn't fully reconstructed does. Its bare levels, the dipole and the work may therefore be far from a real surface's.", "The interface has rearranged, moving an atom of K in KTbS₂ by 2.1 Å. The work includes that, and another search could end elsewhere."]}, "run_times": ["structure search with the learned potential PET-MAD and D3 (184 atoms): 380 s on 16 vCPUs (AMD EPYC).", "r²SCAN+rVV10 potentials and edges of a bulk crystal in our DFT code, 2 runs (4 to 14 atoms): 4 to 11 s each on 16 vCPUs (AMD EPYC, Intel Xeon).", "HSE06 band edges of a bulk crystal in our DFT code (4 atoms): 38 s on 16 vCPUs (Intel Xeon).", "HSE06 band edges of a bulk crystal in our DFT code (14 atoms): 12 s on 16 vCPUs (AMD EPYC).", "r²SCAN+rVV10 relaxation of a slab in our DFT code, 3 runs (72 to 184 atoms): 45 to 228 s each on 16 vCPUs (AMD EPYC).", "r²SCAN+rVV10 single point of a slab in our DFT code, 3 runs (72 to 184 atoms): 34 to 220 s each on 16 vCPUs (AMD EPYC)."]}